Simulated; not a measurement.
{"series": "Adsorption of tBuOH on monoclinic HfO₂(-111)", "what_changes": "how the surface is ended", "about": "These values are gathered from the members' own records, and the series may have further members that aren't given here. A pair of members is compared in the methods that have both. The methods disagree on it if two put it in opposite orders, each by more than any stated margin, and it's otherwise too close to tell if one is within that margin. Signs are counted likewise. A percentage is null where the mean size is within the margin. Agreement between methods doesn't show that they're right.", "quantities": [{"quantity": "adsorption energy, in eV", "methods_and_checks": ["Plane-wave PAW DFT, with one adsorbate in a periodic slab's cell. A learned potential proposed the poses, r²SCAN+rVV10 relaxed the best, and the other functionals took its lowest structure, which they relaxed again on metals and left as it was elsewhere, so another form may be lower in them. Each value is for the lowest structure found in which the adsorbate stays whole, counted from the clean slab and the free adsorbate, and is negative for binding. A member that reacted in every start, or in effect in its lowest structure, is missing. Reactions weren't searched for and no barrier was calculated, so a member with no remark on a lower product may be only metastable too. Members can also differ in their cell, as each one's coverage shows, and unlike surfaces in their slab's thickness and in how fully they're ended."], "members": [{"member": "bare monoclinic HfO₂(-111)", "note": "0.8 per nm²; O bonded to the surface's Hf at 2.20 Å, hydrogen-bonded; the search also met a lower product of a reaction, at -1.98 eV in r²SCAN+rVV10", "r²SCAN+rVV10": -1.7, "rev-vdW-DF2": -1.48, "RPBE-D3": -1.35, "HSE06-D3": -1.72, "ωB97M-V": -1.74}, {"member": "fluorinated monoclinic HfO₂(-111), with 18.3 F per nm²", "note": "0.8 per nm²; O bonded to the surface's Hf at 2.23 Å, hydrogen-bonded, with 1 Hf–F bond of the slab opened; counted from a metastable form of the clean slab; its class is unchecked against measurements", "r²SCAN+rVV10": -1.43, "rev-vdW-DF2": -1.18, "RPBE-D3": -0.94, "HSE06-D3": -1.44, "ωB97M-V": -1.44}, {"member": "hydroxylated monoclinic HfO₂(-111), with 2.3 terminal OH and 2.3 bridging OH per nm²", "note": "0.8 per nm²; O bonded to the surface's Hf at 2.32 Å, hydrogen-bonded; its class is unchecked against measurements", "r²SCAN+rVV10": -1.47, "rev-vdW-DF2": -1.23, "RPBE-D3": -1.16, "HSE06-D3": -1.45, "ωB97M-V": -1.51}], "agreement": {"margin": 0.05, "all methods": {"on_each_member's_sign": {"agree": 3, "disagree": 0}, "on_each_pair's_order": {"agree": 2, "disagree": 0, "too_close_to_tell": 1}}, "rev-vdW-DF2 against r²SCAN+rVV10": {"on_each_member's_sign": {"agree": 3, "disagree": 0}, "on_each_pair's_order": {"agree": 2, "disagree": 0, "too_close_to_tell": 1}, "mean_difference": 0.237, "mean_absolute_difference_as_percent_of_the_mean_size": 15.4, "mean_absolute_difference_in_changes_between_members_as_percent_of_their_mean_size": 11.1}, "RPBE-D3 against r²SCAN+rVV10": {"on_each_member's_sign": {"agree": 3, "disagree": 0}, "on_each_pair's_order": {"agree": 2, "disagree": 0, "too_close_to_tell": 1}, "mean_difference": 0.383, "mean_absolute_difference_as_percent_of_the_mean_size": 25.0, "mean_absolute_difference_in_changes_between_members_as_percent_of_their_mean_size": 66.7}, "HSE06-D3 against r²SCAN+rVV10": {"on_each_member's_sign": {"agree": 3, "disagree": 0}, "on_each_pair's_order": {"agree": 2, "disagree": 0, "too_close_to_tell": 1}, "mean_difference": -0.00333, "mean_absolute_difference_as_percent_of_the_mean_size": 1.1, "mean_absolute_difference_in_changes_between_members_as_percent_of_their_mean_size": 14.8}, "ωB97M-V against r²SCAN+rVV10": {"on_each_member's_sign": {"agree": 3, "disagree": 0}, "on_each_pair's_order": {"agree": 2, "disagree": 0, "too_close_to_tell": 1}, "mean_difference": -0.03, "mean_absolute_difference_as_percent_of_the_mean_size": 2.0, "mean_absolute_difference_in_changes_between_members_as_percent_of_their_mean_size": 11.1}}}]}